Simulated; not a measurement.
{"reaction": "Mo(N(CH3)2)4 + N2H4 → Mo(N(CH3)2)3(NH2NH) + HN(CH3)2", "what": "Protolysis in the gas: the NH2NH of N2H4 takes the place of N(CH3)2 on Mo, and that leaves with its H.", "about": "One reaction of two uncharged molecules in the gas. The first is a precursor for atomic layer or chemical vapour deposition, a fragment of one or the product of its earlier exchanges, and the other a co-reactant, etchant, by-product or radical that it may meet. Such reactions run where doses overlap, and are only analogues of those on a surface. The reaction was listed by rule, so the same pair may react faster in another way, and its molecules may never have been made. Each is taken as a monomer, though some, such as BH3 and many of Al's, dimerise. Formulas show which atoms are joined, and no multiple bonds.", "method": {"program": "PySCF 2.15.1, in Gaussian basis sets with density fitting. Elements beyond Kr have scalar-relativistic core potentials, and lighter ones no relativity.", "search": "The learned potential OrbMol-v2 searched each molecule's shapes, conformers and spins. It sought the path from random guesses with the bonds half made, and by drawing the free molecules together, and followed each saddle down on both sides. Isomers of one complex are taken to interconvert freely.", "structures": "The lowest few forms of each molecule and the lowest path's saddles were relaxed in ωB97X-D3(BJ), in def2-TZVP with def2-SVP on C and H. So were that path's intermediates, and the reactants' complex and the deepest one where the potential binds them by over 34 kJ/mol, in one whole spin. That functional also gave the harmonic vibrations (by finite differences), the dipoles, the Mayer bond orders and the Hirshfeld charges, whose free atoms are spherical, spin-restricted Hartree–Fock ones.", "energies": "Single points on those structures in def2-TZVPD, with no counterpoise correction. ωB97M-V is the main method, and each molecule has the spin that is lowest in it. Open shells are unrestricted, and so is a singlet saddle, pair's complex or molecule with a partly filled d shell, where ωB97X-D3(BJ) finds that lower. Those states were tested for stability only in that functional, from which the others start. The d⁰ molecules of Cr, Ru and Os were tested too, unless a doubt says otherwise, but are taken as open shells only where all four functionals prefer that by 8 kJ/mol or more, since exact exchange favours it. Other singlet molecules are restricted and untested. r²SCAN has no exact exchange, and usually puts barriers too low. Spin–orbit coupling is left out, but for the levels of free O, OH and halogen atoms, which are from separate first-order PBE0 runs in our DFT code.", "thermal_terms": "Ideal gases at 1 bar, of rigid rotors with unscaled harmonic vibrations, each in one conformer. The entropy of modes under about 100 cm⁻¹ is damped by Grimme's formula. All the methods share these terms.", "rates": "Transition-state theory from the free reactants over each saddle, with Eckart's tunnelling. That is in series with their meeting, as hard spheres 5 Å across, and with the products' parting, by detailed balance with such a meeting (or for a single product, with its falling apart at kT/h). They're forward rates, in the limit of high pressure, with any complex in a steady state. An error of 10 kJ/mol changes one eightfold at 300 °C. The shared entropies' error can be tenfold too, and isn't in the spread."}, "known_errors": ["Against measurements on small molecules, ωB97M-V missed three of our five marks. Its reaction enthalpies are off by 7 kJ/mol on average (8%) in 27 cases with no transition metal, which passed, and by 20 (24%) in 14 with one, which missed. Its 16 rates of abstraction are off threefold on average, which passed. Its 12 other rates are off twentyfold, and their changes between like cases by 106%, which missed. The worst are its only two of transition metals: Ti(NMe2)4 with NH3 is ten million times too slow, for no known reason, and Fe(CO)4 with H2, which changes spin, 20,000 times too fast. Its 20 activation energies are off by 7 kJ/mol (42%), which missed. In that order CCSD(T), which lacks that Ti case, is off by 6%, 16%, elevenfold, eightfold and 21%. Four more cases have no calculated rate. Nearly all the rates are of silanes and germanes, and none is of Mo, W, Ru, Rh or Ir, nor of an exchange between centres, a silylation, an addition to an oxo or a transfer of O.", "In 47 random cases with a rate, most of them small, a separate search from other random starts gave one over ten times higher in 1 (2%), by 300,000 times, and over ten times lower in 2.", "DFT refines only the potential's lowest saddle for a stage, unless that fails. "], "molecules": {"Mo(N(CH3)2)4": {"spin": "singlet", "reacting_bonds": ["Mo–N 1.93 Å, order 0.96"], "charges_e": ["Mo +0.64"], "dipole_D": 0.0, "symmetry_number": 4}, "N2H4": {"spin": "singlet", "reacting_bonds": ["H–N 1.02 Å, order 0.99"], "dipole_D": 2.04, "symmetry_number": 2}, "Mo(N(CH3)2)3(NH2NH)": {"spin": "singlet", "other_spins_over_it_kJ_mol": {"triplet": {"ωB97M-V": 28.8, "PW6B95-D3(BJ)": 29.8, "PBE0-D3(BJ)": 21.6, "r²SCAN-D4": 18.6}}, "reacting_bonds": ["Mo–N 2.01 Å, order 0.91; summed over that group's 2 donor atoms, 1.28"], "charges_e": ["Mo +0.62"], "dipole_D": 2.14, "symmetry_number": 1}, "HN(CH3)2": {"spin": "singlet", "reacting_bonds": ["H–N 1.01 Å, order 0.98"], "dipole_D": 1.07, "symmetry_number": 1}}, "reaction_enthalpy_at_298_K_kJ_mol": {"ωB97M-V": -2.3, "PW6B95-D3(BJ)": -2.3, "PBE0-D3(BJ)": 4.0, "r²SCAN-D4": 0.6, "range": "6.3 kJ/mol, of values near zero", "signs": "differ"}, "of_which_zero_point_kJ_mol": 4.7, "reaction_entropy_at_298_K_J_mol_K": 7.5, "ωB97M-V_reaction_free_energy_at_1_bar_kJ_mol": {"100 °C": -5.7, "200 °C": -7.4, "300 °C": -9.2, "400 °C": -11.1}, "paths": [{"whole_spin": "singlet", "tries": 248, "path": "The lowest found. A lower one may exist.", "stages": [{"saddle_between": "the reactants' complex and the products' complex, by descents on the potential, whose saddle is like this one", "imaginary_mode_cm-1": "1216i", "enthalpy_over_the_free_reactants_at_298_K_kJ_mol": {"ωB97M-V": 40.5, "PW6B95-D3(BJ)": 44.3, "PBE0-D3(BJ)": 40.7, "r²SCAN-D4": 34.2, "range": "10.1 kJ/mol, 25% of their mean size", "signs": "agree"}, "of_which_zero_point_kJ_mol": -0.3, "entropy_at_298_K_J_mol_K": -182.6, "parting": ["Mo–N 2.21 Å, order 0.55", "H–N 1.32 Å, order 0.45"], "forming": ["Mo–N 2.22 Å, order 0.55; summed over that group's 2 donor atoms, 0.59", "H–N 1.24 Å, order 0.49"], "charge_on_the_first_reactants_atoms_e": 0.11, "structure_Å": "Mo 0.00 0.00 0.00; C 0.88 -2.20 -1.87; H 1.97 -2.17 -2.11; H 0.55 -3.25 -2.00; H 0.35 -1.59 -2.61; N 0.61 -1.74 -0.52; C 1.17 -2.65 0.47; H 2.26 -2.74 0.36; H 0.73 -3.66 0.38; H 0.96 -2.28 1.49; C -1.91 -1.67 1.69; H -1.76 -2.06 2.72; H -3.00 -1.52 1.56; H -1.57 -2.44 0.98; N -1.16 -0.45 1.49; C -1.64 0.62 2.36; H -1.41 0.41 3.42; H -2.74 0.75 2.28; H -1.17 1.58 2.09; C -2.57 1.61 -0.81; H -3.23 1.39 0.05; H -1.90 2.44 -0.51; H -3.22 1.98 -1.63; N -1.79 0.46 -1.21; C -2.63 -0.67 -1.59; H -2.00 -1.51 -1.92; H -3.24 -1.02 -0.74; H -3.32 -0.40 -2.41; C 1.81 0.93 2.13; H 2.61 0.22 2.43; H 0.90 0.66 2.68; H 2.13 1.93 2.47; N 1.59 0.91 0.69; C 2.84 1.18 0.00; H 3.23 2.18 0.25; H 2.72 1.12 -1.09; H 3.62 0.44 0.30; N 0.81 2.26 -2.10; H 1.02 2.61 -1.17; H 0.00 2.77 -2.43; N 0.49 0.87 -1.99; H 1.06 0.37 -2.66; H -0.82 0.69 -1.95"}], "lowest_complexes_found": [{"what": "the products' complex", "enthalpy_over_the_free_reactants_at_298_K_kJ_mol": {"ωB97M-V": -45.0, "PW6B95-D3(BJ)": -41.7, "PBE0-D3(BJ)": -37.3, "r²SCAN-D4": -42.7, "range": "7.7 kJ/mol, 18% of their mean size", "signs": "agree"}, "entropy_at_298_K_J_mol_K": -172.6, "parting": ["Mo–N 2.44 Å, order 0.26", "H–N 2.37 Å, order 0.00"], "forming": ["Mo–N 1.96 Å, order 1.02; summed over that group's 2 donor atoms, 1.04", "H–N 1.02 Å, order 0.91"], "charge_on_the_first_reactants_atoms_e": 0.08}, {"what": "the reactants' complex", "enthalpy_over_the_free_reactants_at_298_K_kJ_mol": {"ωB97M-V": -22.3, "PW6B95-D3(BJ)": -19.2, "PBE0-D3(BJ)": -15.0, "r²SCAN-D4": -18.5, "range": "7.3 kJ/mol, 39% of their mean size", "signs": "agree"}, "entropy_at_298_K_J_mol_K": -179.8, "parting": ["Mo–N 1.98 Å, order 0.84", "H–N 1.02 Å, order 0.97"], "forming": ["Mo–N 2.44 Å, order 0.30; summed over that group's 2 donor atoms, 0.34", "H–N 2.06 Å, order 0.00"], "charge_on_the_first_reactants_atoms_e": -0.11}]}], "rates": {"°C": [100, 200, 300, 400], "log10_rate_constant_cm3_per_molecule_and_s": {"ωB97M-V": [-21.1, -19.8, -18.9, -18.1], "PW6B95-D3(BJ)": [-21.6, -20.2, -19.2, -18.4], "PBE0-D3(BJ)": [-21.1, -19.8, -18.9, -18.2], "r²SCAN-D4": [-20.2, -19.1, -18.3, -17.7], "range": [1.4, 1.1, 0.9, 0.7]}, "ωB97M-V_log10_chance_per_collision": [-11.7, -10.5, -9.6, -8.9], "ωB97M-V_limited_at_300_°C_by": "a saddle", "ωB97M-V_tunnelling_factor_at_the_highest_saddle": [2.8, 1.9, 1.5, 1.4]}, "run_times": ["search over shapes, conformers and spins, with the learned potential OrbMol-v2, 2 runs (33 to 37 atoms): 236 to 405 s each on 16 vCPUs (AMD EPYC).", "ωB97X-D3(BJ) relaxations and vibrations, and single points in four functionals, in PySCF, 2 runs (33 to 37 atoms): 7,152 to 9,004 s each on 16 vCPUs (AMD EPYC).", "search over shapes, conformers and spins, with the learned potential OrbMol-v2, 2 runs (6 to 10 atoms): 16 to 25 s each on 4 vCPUs (AMD EPYC).", "ωB97X-D3(BJ) relaxations and vibrations, and single points in four functionals, in PySCF, 2 runs (6 to 10 atoms): 35 to 95 s each on 4 vCPUs (AMD EPYC).", "search for a reaction's path, with the learned potential OrbMol-v2 (43 atoms): 1,545 s on 16 vCPUs (Intel Xeon).", "ωB97X-D3(BJ) saddle search and vibrations, and single points in four functionals, in PySCF (43 atoms): 7,990 s on 32 vCPUs (Intel Xeon).", "ωB97X-D3(BJ) relaxation of a complex, its vibrations, and single points in four functionals, in PySCF, 2 runs (43 atoms): 8,184 to 10,148 s each on 32 vCPUs (AMD EPYC, Intel Xeon).", "search for a reaction's path, with the learned potential OrbMol-v2 (43 atoms): 3,520 s on 32 vCPUs (AMD EPYC)."]}